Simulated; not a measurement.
{"formula": "Li7N2At", "space_group": "R3m", "property": "effective masses", "method": {"name": "r²SCAN without spin–orbit coupling or phonons, as the bare bands' conductivity masses, averaged over each edge's carriers at 300 K", "program": "The DFT code and BoltzTraP2 26.3.1"}, "notes": ["A carrier's mass is the harmonic mean over directions.", "The distance to the next band is the least at one k-point, among the states within 0.1 eV of the edge.", "Spin–orbit coupling on its heavy atoms can change the masses markedly.", "Coordinates of k are in the reciprocal axes of the conventional cell.", "The remaining notes are on the crystal's structure and ground state.", "Nearly all the compounds of At from which the hull is built are copies of like elements' compounds, so a missing competing phase is likelier than usual.", "Spin–orbit coupling, left out unless a result names it, is strong in At. In our r²SCAN tests it raised four astatides' formation energies by 0.2 eV per At atom, lowered KAtF₄'s by as much, and narrowed the astatides' gaps by up to 0.9 eV.", "The gap in r²SCAN is typically 20 to 30% too narrow, by our tests."], "caution": "Some of these results are doubtful; see the notes after them.", "structure": {"cell": {"a": 7.337, "c": 18.078}, "sites": [["Li", "3a", 0, 0, 0], ["Li", "3a", 0, 0, 0.1137], ["Li", "9b", 0.1154, 0.8846, 0.4113], ["Li", "9b", 0.1406, 0.8594, 0.1758], ["Li", "9b", 0.1733, 0.8267, 0.7247], ["Li", "9b", 0.2128, 0.7872, 0.9611], ["N", "3a", 0, 0, 0.2257], ["N", "9b", 0.1538, 0.8462, 0.0628], ["At", "3a", 0, 0, 0.6015], ["At", "3a", 0, 0, 0.8416]], "relaxed_in": "r²SCAN", "starting_structure": "a guess, made by putting other elements into another crystal's structure, with its cell estimated from like compounds, by learned potentials and a fit to DFT's volumes"}, "values": {"electron_mass_mₑ": 0.28, "electron_masses_by_direction_mₑ": {"in the ab plane": 0.29, "along c": 0.25}, "electron_density_of_states_mass_mₑ": 0.27, "effective_density_of_conduction_states_at_300_K_per_cm3": 3.5e+18, "conduction_bottom_at": "Γ", "distance_to_the_next_conduction_band_eV": 2.28, "hole_mass_mₑ": 25, "hole_masses_by_direction_mₑ": {"in the ab plane": 24, "along c": 28}, "hole_density_of_states_mass_mₑ": 28, "effective_density_of_valence_states_at_300_K_per_cm3": 3.7e+21, "valence_top_at": "near k = (0.28, 0.42, 0.51)", "distance_to_the_next_valence_band_eV": 0.0}, "ground_state": {"method": "r²SCAN", "program": "dft", "energy_above_hull_meV_per_atom": 0, "magnetic_order": "none"}, "notes_on_the_results": {"notes": ["The valence band comes within 0.02 eV of its top at a point near k = (0.27, 0.42, 0.5) too.", "With spin–orbit coupling the valence top is at Γ, so the holes' masses may differ from these.", "The remaining notes are on the crystal's structure and ground state.", "The crystal's relaxation began in space group Cm with 20 atoms in the primitive cell, and ended within 0.03 Å of the higher symmetry of space group R3m."], "on_the_method": {"known_error": "We have no test on bands as narrow as its holes', whose masses depend strongly on the functional, and whose real carriers often hop as small polarons, while in our tests the electrons' masses of 12 semiconductors were 8% off HSE06's."}}, "run_times": {"this_property": ["r²SCAN single point with band energies, 6 runs (20 atoms, 3×3×3 k-mesh): from 6 s (bands at 58 k-points) to 71 s (bands at 320 k-points) on 16 vCPUs, summing to 3.8 min.", "r²SCAN single point with band energies (20 atoms, 3×3×3 k-mesh, bands at 1 k-point): 15 s on 4 vCPUs (Intel Xeon).", "BoltzTraP2, band interpolation and Boltzmann transport (20 atoms, 7 bands, 571 irreducible k-points): 28 s on 4 vCPUs (AMD EPYC).", "Together these used 63 vCPU-minutes."]}}